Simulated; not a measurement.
{"material": "P4/nmm CaHI(001) on Fd-3m C(100)", "family": "junctions of semiconductors and insulators", "design": {"substrate": "C", "film": "CaHI", "fit": 1}, "method": "One abrupt interface between two stoichiometric slabs in vacuum, at 0 K, with the film strained to the substrate. Indices are on the axes of each space group's standard setting. Each crystal was relaxed beforehand in r²SCAN+rVV10 in VASP. The learned potential PET-MAD ranked its faces and endings, and with D3 chose the arrangement, and but for magnetic metals and some other magnets set the film's thinning and inner displacements and each slab's far face, which DFT holds as they are. r²SCAN+rVV10 in our DFT code (PAW, 480 eV, dipole correction) relaxed up to 6 Å on each side of the interface, and the same atoms of each slab alone, for up to three pairs of endings. The values are those of the pair with the highest work of separation less the cost of its two cuts, which is the potential's less what the bare slabs gain in DFT. A bare slab of diamond, Si, Ge or SiC is then run again, as a single point, from parallel and opposed spins on its atoms that lack a fourth neighbour. If that lowers it by over 0.02 J/m², the joined cell is run from the same start. The bare slab is also started with 2 µB on any atom that has only two neighbours, and relaxed from that. A cell that spin lowers by over 0.005 J/m², and leaves with a force of over 0.3 eV/Å, is relaxed again with it, and each cell's lowest state counts. That is done for the first pair of endings, and for any other that trails it by less than the first's bare slabs gain plus 0.15 J/m², and their ranking then counts each joined cell's gain too. Band edges are those of the unstrained bulk crystals in HSE06, plus any spin–orbit shift, lined up by the atoms' potentials in each slab's middle, and followed to the interface along any field there. The spin–orbit shifts of CaHI are from r²SCAN in VASP.", "check_against_measurements": {"summary": "The valence offsets were compared with published measurements on 103 pairs, whatever face was measured, and the conduction offsets on 40, many of them derived from measured gaps. They were 0.91 and 0.93 eV off (root mean square). Half of the valence offsets were within 0.38 eV, but 19 missed by over 1 eV, and the worst by 3.9 eV. Sorted afterwards, those with a face that is said to be made neutral by a partly filled plane, or with a warning of a field, did no better than predicting no change, and those with a gap of over 6 eV were about 1.2 eV off. The work and the dipole are unchecked. About a fifth of the library was added after this comparison: most of its magnets, ordered alloys and semimetals, every crystal of over 24 atoms, and those with Pr, Nd or a noble gas.", "properties": {"valence offset": {"bar": "missed, with a mean error in a change of 0.92 eV, against a bar of 0.35 and 1.76 for predicting no change", "least_change_taken_as_resolved": "0.95 eV"}, "conduction offset": {"bar": "missed, with a mean error in a change of 0.70 eV, against a bar of 0.35 and 1.42 for predicting no change", "least_change_taken_as_resolved": "0.95 eV"}}}, "known_limit": "Our DFT code often warns that a k-mesh, which is shifted off Γ, lacks the crystal's symmetry. For 107 bulk crystals with that warning, the HSE06 gaps were within 0.1 eV of VASP's. Its effect on the slabs is untested.", "warnings": ["Nothing tests how far the two crystals would react in time, or whether this interface could be grown. Other faces, endings or oxygen contents can give very different values."], "caution": "Some of these results are doubtful; see the notes after them.", "substrate": {"formula": "C", "space_group": "Fd-3m", "lattice_lengths_A": [3.559, 3.559, 3.559], "face": "(100)", "cells_in_the_ending": 1, "outer_planes_before_relaxing": "C, C at 0.9 Å, C at 1.8 Å, C at 2.7 Å", "hse06_gap_eV": 5.3, "r2scan_rvv10_gap_without_spin_orbit_coupling_eV": 4.34, "spin_orbit_coupling_included": false, "bare_ionisation_energy_eV": 6.5, "bare_electron_affinity_eV": 1.19}, "film": {"formula": "CaHI", "space_group": "P4/nmm", "lattice_lengths_A": [4.012, 4.012, 8.758], "face": "(001)", "cells_in_the_ending": 1, "outer_planes_before_relaxing": "I, Ca at 1.6 Å, H₂ at 2.8 Å", "on_the_relaxed_bare_face": "each element's outermost atom lies at a depth of 0.0 Å for I, 1.6 Å for Ca and 2.8 Å for H", "note": "The lattice lengths are the unstrained crystal's, and the bare levels the strained film's.", "hse06_gap_eV": 3.91, "r2scan_rvv10_gap_without_spin_orbit_coupling_eV": 3.6, "spin_orbit_coupling_included": true, "bare_ionisation_energy_eV": 6.62, "bare_electron_affinity_eV": 2.71}, "fit": "2 cells of CaHI(001) on 5 of C(100), with [1-10] along [01-3], in 31.7 Å² and 126 atoms; the film is strained by −0.8% and −0.8% in the plane and +1.1% along its normal", "values": {"valence_offset_eV": -0.28, "conduction_offset_eV": -1.67, "work_of_separation_J_per_m2": 0.31, "shortest_distance_across_A": 3.42, "interface_dipole_eV": -0.16, "alignment": "staggered (type II), with the lower conduction edge in CaHI and the higher valence edge in C"}, "standard_errors": {}, "definitions": {"valence_offset_eV": "The film's valence edge less the substrate's.", "conduction_offset_eV": "The film's conduction edge less the substrate's.", "work_of_separation_J_per_m2": "The energy to part the interface into two relaxed slabs, with the film still strained.", "shortest_distance_across_A": "The shortest distance between an atom of the substrate and one of the film.", "interface_dipole_eV": "How far joining raises the film's levels against the substrate's, from where a common vacuum level puts them."}, "search": ["the learned potential PET-MAD, with D3's dispersion, relaxed 32 placings, and has a work of separation of 0.32 J/m² for this one", "C ends, before relaxing and in one cell of its face, in C, C at 0.9 Å, C at 1.8 Å, C at 2.7 Å", "CaHI ends, before relaxing and in one cell of its face, in I, Ca at 1.6 Å, H₂ at 2.8 Å", "the far face of C, away from the interface, is capped with hydrogen, which the count of atoms includes"], "other_endings": [], "bonding": "shortest distance across 3.42 Å (I–C, the film's atom first); contacts within 1.17 times their covalent radii and 0.7 Å of both atoms' shortest: none", "structure": {"cell_A": [[2.516, 5.033, 0.0], [-5.033, 2.516, 0.0], [0.0, 0.0, 53.76]], "symbols": "C C C C C C C C C C C C C C C C H H C C C C C C C C C C C C C C C C H H C C C C C C C C C C C C C C C C H H C C C C C C C C C C C C C C C C H H C C C C C C C C C C C C C C C C H H I Ca H H Ca I I Ca H H Ca I I Ca H H Ca I I Ca H H Ca I I Ca H H Ca I I Ca H H Ca I", "substrate_atoms": 90, "positions_from_the_learned_potential_A": [[-2.37, 3.78, 7.75], [-2.52, 2.52, 8.59], [-1.26, 2.52, 9.49], [-1.26, 3.77, 10.37], [-2.52, 3.77, 11.26], [-2.52, 2.52, 12.14], [-1.26, 2.52, 13.03], [-1.26, 3.77, 13.92], [-2.52, 3.77, 14.81], [-2.52, 2.52, 15.7], [-1.26, 2.52, 16.59], [-1.26, 3.79, 17.49], [-2.52, 3.78, 18.43], [-2.5, 2.54, 19.34], [-1.17, 2.53, 20.17], [-0.68, 3.79, 20.83], [-2.76, 3.78, 6.74], [-1.36, 3.77, 7.5], [-2.37, 6.29, 7.75], [-2.52, 5.03, 8.59], [-1.26, 5.03, 9.49], [-1.26, 6.29, 10.37], [-2.52, 6.29, 11.26], [-2.52, 5.03, 12.14], [-1.26, 5.03, 13.03], [-1.26, 6.29, 13.92], [-2.52, 6.29, 14.81], [-2.52, 5.03, 15.7], [-1.26, 5.03, 16.59], [-1.26, 6.29, 17.49], [-2.52, 6.25, 18.37], [-2.54, 5.01, 19.35], [-1.22, 5.08, 20.23], [-1.12, 6.3, 21.06], [-2.76, 6.29, 6.74], [-1.36, 6.29, 7.5], [0.15, 1.26, 7.75], [2.51, 5.03, 8.59], [-3.78, 2.52, 9.49], [-3.77, 3.77, 10.37], [-0.0, 1.26, 11.26], [0.0, 0.0, 12.14], [-3.77, 2.52, 13.03], [-3.77, 3.77, 13.92], [-0.0, 1.26, 14.81], [0.0, 0.0, 15.7], [-3.77, 2.52, 16.59], [-3.77, 3.76, 17.49], [-0.0, 1.23, 18.33], [-2.54, 7.45, 19.22], [-3.85, 2.46, 20.23], [-4.37, 3.76, 20.85], [-0.25, 1.26, 6.74], [-3.88, 3.77, 7.5], [0.15, 3.78, 7.75], [-0.01, 2.52, 8.59], [1.26, 2.52, 9.49], [1.26, 3.77, 10.37], [-0.0, 3.77, 11.26], [-0.0, 2.52, 12.14], [1.26, 2.52, 13.03], [1.26, 3.77, 13.92], [-0.0, 3.77, 14.81], [-0.0, 2.52, 15.7], [1.26, 2.52, 16.59], [1.26, 3.77, 17.47], [0.0, 3.8, 18.33], [0.0, 2.52, 19.13], [1.16, 2.51, 20.17], [0.71, 3.79, 20.84], [-0.25, 3.78, 6.74], [1.15, 3.77, 7.5], [-2.37, 1.26, 7.75], [-0.01, 5.03, 8.59], [1.26, 5.03, 9.49], [-1.26, 1.26, 10.37], [-0.0, 6.29, 11.26], [-0.0, 5.03, 12.14], [1.26, 5.03, 13.03], [-1.26, 1.26, 13.92], [-0.0, 6.29, 14.81], [-0.0, 5.03, 15.7], [1.26, 5.03, 16.59], [-1.26, 1.26, 17.47], [-2.51, 1.3, 18.38], [0.02, 5.13, 19.22], [1.25, 5.03, 20.15], [-0.73, 1.25, 20.83], [-0.25, 6.29, 6.74], [-1.36, 1.26, 7.5], [-0.94, 6.07, 47.02], [-2.2, 3.56, 45.42], [-4.08, 2.93, 44.19], [-1.57, 1.67, 44.19], [-0.94, 6.07, 42.97], [-2.2, 3.56, 41.38], [-0.94, 6.07, 38.16], [-2.2, 3.56, 36.57], [-4.08, 2.93, 35.34], [-1.57, 1.67, 35.34], [-0.94, 6.07, 34.11], [-2.2, 3.56, 32.52], [-0.94, 6.07, 29.3], [-2.2, 3.56, 27.73], [-4.07, 2.93, 26.52], [-1.58, 1.68, 26.52], [-0.94, 6.08, 25.22], [-2.19, 3.57, 23.69], [0.32, 2.3, 47.02], [1.58, 4.81, 45.42], [-0.31, 4.19, 44.19], [-2.83, 5.44, 44.19], [0.32, 2.3, 42.97], [1.58, 4.81, 41.38], [0.32, 2.3, 38.16], [1.58, 4.81, 36.57], [-0.31, 4.19, 35.34], [-2.82, 5.44, 35.34], [0.32, 2.3, 34.11], [1.58, 4.81, 32.52], [0.32, 2.3, 29.3], [1.58, 4.81, 27.71], [-0.32, 4.19, 26.52], [-2.82, 5.44, 26.52], [0.32, 2.3, 25.33], [1.58, 4.8, 23.82]], "relaxed_positions_A": [[-2.37, 3.78, 7.75], [-2.52, 2.52, 8.59], [-1.26, 2.52, 9.49], [-1.26, 3.77, 10.37], [-2.52, 3.77, 11.26], [-2.52, 2.52, 12.14], [-1.26, 2.52, 13.03], [-1.26, 3.77, 13.92], [-2.52, 3.77, 14.81], [-2.52, 2.52, 15.7], [-1.26, 2.52, 16.59], [-1.26, 3.79, 17.49], [-2.52, 3.77, 18.43], [-2.5, 2.55, 19.35], [-1.16, 2.53, 20.18], [-0.68, 3.79, 20.88], [-2.76, 3.78, 6.74], [-1.36, 3.77, 7.5], [-2.37, 6.29, 7.75], [-2.52, 5.03, 8.59], [-1.26, 5.03, 9.49], [-1.26, 6.29, 10.37], [-2.52, 6.29, 11.26], [-2.52, 5.03, 12.14], [-1.26, 5.03, 13.03], [-1.26, 6.29, 13.92], [-2.52, 6.29, 14.81], [-2.52, 5.03, 15.7], [-1.26, 5.03, 16.59], [-1.26, 6.29, 17.49], [-2.52, 6.25, 18.38], [-2.53, 5.0, 19.35], [-1.2, 5.06, 20.22], [-1.26, 6.29, 20.99], [-2.76, 6.29, 6.74], [-1.36, 6.29, 7.5], [0.15, 1.26, 7.75], [2.51, 5.03, 8.59], [-3.78, 2.52, 9.49], [-3.77, 3.77, 10.37], [-0.0, 1.26, 11.26], [0.0, 0.0, 12.14], [-3.77, 2.52, 13.03], [-3.77, 3.77, 13.92], [0.0, 1.26, 14.81], [0.0, 0.0, 15.7], [-3.77, 2.52, 16.59], [-3.77, 3.76, 17.48], [-0.0, 1.23, 18.33], [-2.54, 7.47, 19.23], [-3.83, 2.5, 20.23], [-4.36, 3.77, 20.88], [-0.25, 1.26, 6.74], [-3.88, 3.77, 7.5], [0.15, 3.78, 7.75], [-0.01, 2.52, 8.59], [1.26, 2.52, 9.49], [1.26, 3.77, 10.37], [-0.0, 3.77, 11.26], [0.0, 2.52, 12.14], [1.26, 2.52, 13.03], [1.26, 3.77, 13.92], [0.0, 3.77, 14.81], [0.0, 2.52, 15.7], [1.26, 2.52, 16.59], [1.26, 3.77, 17.47], [0.0, 3.8, 18.34], [0.0, 2.52, 19.15], [1.17, 2.5, 20.18], [0.72, 3.78, 20.86], [-0.25, 3.78, 6.74], [1.15, 3.77, 7.5], [-2.37, 1.26, 7.75], [-0.01, 5.03, 8.59], [1.26, 5.03, 9.49], [-1.26, 1.26, 10.37], [-0.0, 6.29, 11.26], [0.0, 5.03, 12.14], [1.26, 5.03, 13.03], [-1.26, 1.26, 13.92], [0.0, 6.29, 14.81], [0.0, 5.03, 15.7], [1.26, 5.03, 16.59], [-1.26, 1.26, 17.47], [-2.51, 1.3, 18.38], [0.02, 5.12, 19.23], [1.25, 5.03, 20.17], [-0.73, 1.25, 20.86], [-0.25, 6.29, 6.74], [-1.36, 1.26, 7.5], [-1.01, 6.03, 47.28], [-2.27, 3.51, 45.67], [-4.16, 2.89, 44.45], [-1.64, 1.63, 44.45], [-1.01, 6.03, 43.22], [-2.27, 3.51, 41.63], [-1.01, 6.03, 38.41], [-2.27, 3.51, 36.83], [-4.16, 2.89, 35.6], [-1.64, 1.63, 35.6], [-1.01, 6.03, 34.37], [-2.27, 3.51, 32.78], [-1.01, 6.03, 29.56], [-2.27, 3.51, 28.0], [-4.15, 2.88, 26.77], [-1.65, 1.64, 26.77], [-1.02, 6.02, 25.56], [-2.29, 3.51, 23.92], [0.25, 2.26, 47.28], [1.5, 4.77, 45.67], [-0.38, 4.14, 44.45], [-2.9, 5.4, 44.45], [0.25, 2.26, 43.22], [1.5, 4.77, 41.63], [0.25, 2.26, 38.41], [1.5, 4.77, 36.83], [-0.38, 4.14, 35.6], [-2.9, 5.4, 35.6], [0.25, 2.26, 34.37], [1.5, 4.77, 32.78], [0.25, 2.26, 29.56], [1.5, 4.77, 27.97], [-0.4, 4.14, 26.77], [-2.9, 5.39, 26.77], [0.24, 2.25, 25.57], [1.5, 4.76, 24.05]], "largest_force_eV_per_A": 0.195}, "spins_of_the_dangling_bonds": ["from a start with 2 µB on any atom with only two neighbours, and in our DFT code's spheres, the 5 atoms with dangling bonds on C's joining face keep 0.16 to 0.64 µB, of both signs, when it's bare, and 0.15 to 0.63 µB, of both signs, in the joined cell, which started with parallel spins", "spin on the dangling bonds of its joining face lowers C's bare slab by 0.17 J/m², once it's relaxed again", "starting the dangling bonds with spin lowers the joined cell by 0.11 J/m², once it's relaxed again"], "notes_on_the_results": {"warnings": ["Alone, the slab of C has states deep in its gap, as a face that isn't fully reconstructed does. Its bare levels, the dipole and the work may therefore be far from a real surface's, and so may the line-up where the crystals hardly bond.", "The dangling bonds' spins were started only in the collinear ways that the method names, on structures that were found without them. r²SCAN often favours magnetism too much, and the real face may have none.", "The bare face of C has an atom with only two neighbours. Such an atom's two spins can lie parallel or paired at nearly the same energy, with quite different levels."]}, "run_times": ["structure search with the learned potential PET-MAD and D3 (126 atoms): 484 s on 16 vCPUs (AMD EPYC).", "r²SCAN+rVV10 potentials and edges of a bulk crystal in our DFT code, 2 runs (2 to 6 atoms): 4 to 7 s each on 16 vCPUs (AMD EPYC).", "HSE06 band edges of a bulk crystal in our DFT code, 2 runs (2 to 6 atoms): 4 to 10 s each on 16 vCPUs (AMD EPYC).", "r²SCAN+rVV10 relaxation of a slab in our DFT code, 3 runs (36 to 126 atoms): 56 to 1,109 s each on 16 vCPUs (Intel Xeon).", "r²SCAN+rVV10 single point of a slab in our DFT code, 3 runs (36 to 126 atoms): 32 to 103 s each on 16 vCPUs (Intel Xeon).", "r²SCAN+rVV10 single point of a slab, from further starts of its spins, in our DFT code, 7 runs (90 to 126 atoms): 36 to 478 s each on 16 vCPUs (AMD EPYC, Intel Xeon).", "r²SCAN+rVV10 relaxation of a slab, from further starts of its spins, in our DFT code, 7 runs (90 to 126 atoms): 263 to 3,717 s each on 16 vCPUs (AMD EPYC, Intel Xeon).", "HSE06 band edges of C, at listed points and over the zone, in our DFT code (2 atoms): 6 s on 16 vCPUs (AMD EPYC).", "HSE06 band edges of CaHI, at listed points and over the zone, in our DFT code (6 atoms): 13 s on 16 vCPUs (AMD EPYC)."]}